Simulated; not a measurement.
{"title": "F dissolved in CoSi₂, between its sites and at its vacancies", "series": ["F in silicides, at vacancies", "F in silicides, between the sites", "Light impurities in CoSi₂, at Co vacancies", "Light impurities in CoSi₂, at Si vacancies", "Light impurities in CoSi₂, between the sites"], "method": "Plane-wave PAW DFT in VASP 6.6.1, in a neutral periodic cell of the ideal crystal, of fixed size, with no spin–orbit coupling. The supercells have no spin, though PBEsol tested the guest's main structures for a moment. The learned potentials PET-MAD-S 1.6 and PET-OMAD-S 1.0 proposed structures and shaped the optimiser's steps, and give none of the values. r²SCAN relaxed them with quicker settings: a coarse 2×2×2 k-mesh, a smearing of 0.2 eV, a cutoff of 400 eV, and softer PAW datasets, some with fewer semicore shells. Those also gave the guest's force constants, by central differences with the host held still. Its final energies are single points at 500 eV, with the recommended or harder datasets, on a 4×4×4 mesh in the coarse mesh's density (Harris's energy), extrapolated from a smearing of 0.1 eV to none. For those each structure was given any symmetry that it had within 0.1 Å, and stretched to those datasets' lattice, which was relaxed at 800 eV. r²SCAN+rVV10, PBEsol and RPBE gave single points at those structures on the coarse mesh, stretched to each one's own lattice (for r²SCAN+rVV10 only to first order, by the pressure), and take r²SCAN's correction for the mesh and its force constants. Each relaxed its own gases and elements.", "search": "Each potential relaxed the guest from starts all over the crystal and within 2.8 Å of each vacancy, and shook the lowest forms. Forms with a neighbour of another element in the vacancy, and the guest at that neighbour's site, were also sought. r²SCAN screened the unlike low ones by single points, and relaxed the likeliest. A lower form can be missed, and the guest meets no other defect or guest. Twenty random cases were searched again, harder and from another seed but with the same potentials. They gave no lower interstitial, and one trap that was 0.04 eV lower. ", "definitions": "A solution energy is that of putting one guest atom in the crystal, in the lowest form found, and is positive where that costs energy. It's static unless it has the zero-point energies, of the guest and the gas alone. At a vacancy the guest may take the empty site or lie beside it, and the removed atom joins its own pure element (hexagonal close-packed Co; diamond-cubic Si), so those energies are lower in a crystal that is poor in that element, and the sites are not for one equilibrium. A binding energy is that gained when an interstitial guest meets a vacancy that is already there. A solubility is the guests per host atom in equilibrium with 1 bar of each named gas, for an ideal gas and guests that don't meet. Above about −2 it only says how far the guest's activity must fall for the solution to be dilute, and any compound that the guest forms with the host would cap it. Values at a temperature count the guest's own harmonic vibrations and its equivalent places, but not the host's vibrations, expansion, melting or changes of phase, which can be worth a decade or two. A relaxation volume is the defect's swelling of the crystal at a fixed shape: the rise in the cell's pressure times its volume, over the bulk modulus for an even scaling of the perfect crystal. A free crystal's can differ much where the crystal is anisotropic or its atoms shift under pressure, and a small one even in sign. The strain energy is roughly what the even swelling would release, and hasn't been taken off.", "known_errors": "We found no sound measurement for this sort of guest and host, so these values are unchecked. In tests, a still finer mesh moved solution and binding energies by up to 0.07 eV (6%) in eight cases, harder datasets at 600 eV by up to 0.04 eV (1%) in six, and a self-consistent density moved five solution energies by up to 0.03 eV (1%). Seventeen metals' vacancies were within 3% of a second program's. The fine mesh's own correction can be 0.6 eV (20 to 60%), so the other methods, which borrow it, aren't wholly independent. The cell's size wasn't tested. Relaxation volumes come from the coarse mesh, and were up to 12% off for five interstitials, and probably about 20% for copper's vacancy, though one doubtful test gave 50%.", "host": {"name": "CoSi₂", "structure": "fluorite", "space_group": "Fm-3m (225)", "r²SCAN lattice constants, Å": [5.314, 5.314, 5.314], "r²SCAN bulk modulus, under a uniform stretch with no relaxation, GPa": 198, "supercell": "192 sites, about 15 Å or more from their images", "formation energy, eV per atom": {"r²SCAN": -0.42, "r²SCAN+rVV10": -0.43, "PBEsol": -0.58, "RPBE": -0.42}, "r²SCAN mean Bader charges, e": {"Co": -1.23, "Si": 0.62}}, "forms": {"as an interstitial": {"solution energy, eV": {"from F₂ gas": {"static": {"r²SCAN": -0.72, "r²SCAN+rVV10": -0.8, "PBEsol": -0.58, "RPBE": -0.27}, "with zero-point energies": {"r²SCAN": -0.71, "r²SCAN+rVV10": -0.78, "PBEsol": -0.56, "RPBE": -0.26}}, "from HF, leaving H₂": {"static": {"r²SCAN": 2.1, "r²SCAN+rVV10": 2.02, "PBEsol": 2.22, "RPBE": 2.42}, "with zero-point energies": {"r²SCAN": 2.03, "r²SCAN+rVV10": 1.95, "PBEsol": 2.16, "RPBE": 2.36}}}, "agreement": "r²SCAN, r²SCAN+rVV10, PBEsol and RPBE put the static solution energy from F₂ gas from -0.80 to -0.27 eV, a spread of 74% of r²SCAN's value.", "log₁₀ of the solubility in this form": {"under F₂": {"100 °C": {"r²SCAN": 6.5, "r²SCAN+rVV10": 7.5, "PBEsol": 4.6, "RPBE": 0.4}, "400 °C": {"r²SCAN": 2.3, "r²SCAN+rVV10": 2.9, "PBEsol": 1.3, "RPBE": -1.1}, "800 °C": {"r²SCAN": 0.5, "r²SCAN+rVV10": 0.8, "PBEsol": -0.1, "RPBE": -1.7}}, "under HF and H₂": {"100 °C": {"r²SCAN": -31.0, "r²SCAN+rVV10": -29.9, "PBEsol": -32.5, "RPBE": -35.4}, "400 °C": {"r²SCAN": -18.6, "r²SCAN+rVV10": -18.0, "PBEsol": -19.4, "RPBE": -21.0}, "800 °C": {"r²SCAN": -12.7, "r²SCAN+rVV10": -12.3, "PBEsol": -13.2, "RPBE": -14.3}}}, "r²SCAN's lowest form": {"form": "The guest lies 0.92 Å from the nearest site, which is one of Co. Site with no atom of its own within 0.7 Å: Co (0.9 Å from the guest). An atom of Co (3.2 Å from the guest) lies off the sites, or shares one.", "guest's nearest atoms' distances, Å": {"Si": [1.87, 1.87]}, "guest's Bader charge, e": -0.98, "guest's Bader volume, Å³": 10.7, "quanta of the guest's vibrations, meV": [26, 26, 38], "relaxation volume, Å³": 10.8, "strain energy of the fixed cell, eV": 0.03, "atoms around the guest (x y z from it, Å)": "Si 0.82 -0.86 1.45; Si 0.82 -0.86 -1.45; Si 0.79 2.11 1.47; Si 0.79 2.11 -1.47; Si -2.14 -0.87 1.50; Si -2.14 -0.87 -1.50; Co 2.04 -2.09 0.00; Co -3.13 0.61 0.00; Si -2.04 2.06 1.43; Si -2.04 2.06 -1.43; Co 1.96 0.63 2.63; Co 1.96 0.63 -2.63; Co -0.67 -2.00 2.62; Co -0.67 -2.00 -2.62"}, "other low forms": [{"static energy over that form, eV": {"r²SCAN": 0.08, "r²SCAN+rVV10": 0.06, "PBEsol": 0.01, "RPBE": 0.06}, "in r²SCAN": {"form": "The guest lies 1.07 Å from the nearest site, which is one of Co. Site with no atom of its own within 0.7 Å: Co (1.1 Å from the guest). An atom of Co (2.9 Å from the guest) lies off the sites, or shares one.", "guest's nearest atoms' distances, Å": {"Si": [1.8, 1.86]}, "guest's Bader charge, e": -0.98, "guest's Bader volume, Å³": 10.3, "quanta of the guest's vibrations, meV": [27, 35, 50], "relaxation volume, Å³": 9.1, "strain energy of the fixed cell, eV": 0.02, "atoms around the guest (x y z from it, Å)": "Si -0.78 -0.78 -1.42; Si -0.76 -0.76 1.52; Si -0.64 2.22 -1.38; Si 2.22 -0.64 -1.38; Si -0.67 2.23 1.51; Si 2.23 -0.67 1.51; Co -1.99 -1.99 0.08; Co 0.77 0.77 2.69; Si 2.06 2.06 -1.24; Co -1.88 0.76 -2.56; Co 0.76 -1.88 -2.56; Si 2.12 2.12 1.37; Co -1.82 0.75 2.74; Co 0.75 -1.82 2.74"}}]}, "at the Co vacancy": {"lone vacancy's formation energy, eV": {"r²SCAN": 2.1, "r²SCAN+rVV10": 2.1, "PBEsol": 2.3, "RPBE": 2.07}, "solution energy, with the making of the vacancy, eV": {"from F₂ gas": {"static": {"r²SCAN": 0.12, "r²SCAN+rVV10": 0.07, "PBEsol": 0.55, "RPBE": 0.63}, "with zero-point energies": {"r²SCAN": 0.14, "r²SCAN+rVV10": 0.09, "PBEsol": 0.57, "RPBE": 0.65}}, "from HF, leaving H₂": {"static": {"r²SCAN": 2.95, "r²SCAN+rVV10": 2.89, "PBEsol": 3.36, "RPBE": 3.33}, "with zero-point energies": {"r²SCAN": 2.88, "r²SCAN+rVV10": 2.83, "PBEsol": 3.29, "RPBE": 3.27}}}, "binding energy, eV": {"static": {"r²SCAN": 1.26, "r²SCAN+rVV10": 1.23, "PBEsol": 1.17, "RPBE": 1.16}, "with zero-point energies": {"r²SCAN": 1.26, "r²SCAN+rVV10": 1.23, "PBEsol": 1.16, "RPBE": 1.16}}, "agreement": "r²SCAN, r²SCAN+rVV10, PBEsol and RPBE put the static binding energy from 1.16 to 1.26 eV, a spread of 8% of r²SCAN's value.", "log₁₀ of the vacancies per host atom that would trap half of the guests": {"100 °C": {"r²SCAN": -17.1, "r²SCAN+rVV10": -16.8, "PBEsol": -15.7, "RPBE": -15.8}, "400 °C": {"r²SCAN": -9.5, "r²SCAN+rVV10": -9.3, "PBEsol": -8.7, "RPBE": -8.8}, "800 °C": {"r²SCAN": -6.0, "r²SCAN+rVV10": -5.8, "PBEsol": -5.4, "RPBE": -5.5}}, "in r²SCAN": {"form": "The guest lies 1.0 Å from the nearest site, which is one of Co. Site with no atom of its own within 0.7 Å: Co (1.0 Å from the guest).", "guest's nearest atoms' distances, Å": {"Si": [1.85, 1.85]}, "guest's Bader charge, e": -0.98, "guest's Bader volume, Å³": 10.5, "quanta of the guest's vibrations, meV": [23, 30, 39], "relaxation volume, Å³": 6.6, "strain energy of the fixed cell, eV": 0.01, "atoms around the guest (x y z from it, Å)": "Si 0.80 1.46 0.80; Si 0.80 -1.46 0.80; Si 0.72 -1.45 -2.17; Si 0.72 1.45 -2.17; Si -2.17 -1.45 0.72; Si -2.17 1.45 0.72; Co 2.03 0.00 2.03; Si -2.03 1.30 -2.03; Si -2.03 -1.30 -2.03; Co -0.71 2.62 1.92; Co 1.92 -2.62 -0.71; Co 1.92 2.62 -0.71; Co -0.71 -2.62 1.92"}}, "at the Si vacancy": {"lone vacancy's formation energy, eV": {"r²SCAN": 2.34, "r²SCAN+rVV10": 2.45, "PBEsol": 2.59, "RPBE": 2.0}, "solution energy, with the making of the vacancy, eV": {"from F₂ gas": {"static": {"r²SCAN": 0.47, "r²SCAN+rVV10": 0.5, "PBEsol": 0.84, "RPBE": 0.62}, "with zero-point energies": {"r²SCAN": 0.5, "r²SCAN+rVV10": 0.53, "PBEsol": 0.87, "RPBE": 0.65}}, "from HF, leaving H₂": {"static": {"r²SCAN": 3.3, "r²SCAN+rVV10": 3.32, "PBEsol": 3.64, "RPBE": 3.32}, "with zero-point energies": {"r²SCAN": 3.24, "r²SCAN+rVV10": 3.27, "PBEsol": 3.59, "RPBE": 3.27}}}, "binding energy, eV": {"static": {"r²SCAN": 1.14, "r²SCAN+rVV10": 1.15, "PBEsol": 1.17, "RPBE": 1.11}, "with zero-point energies": {"r²SCAN": 1.13, "r²SCAN+rVV10": 1.13, "PBEsol": 1.15, "RPBE": 1.09}}, "agreement": "r²SCAN, r²SCAN+rVV10, PBEsol and RPBE put the static binding energy from 1.11 to 1.17 eV, a spread of 5% of r²SCAN's value.", "log₁₀ of the vacancies per host atom that would trap half of the guests": {"100 °C": {"r²SCAN": -15.0, "r²SCAN+rVV10": -15.0, "PBEsol": -15.2, "RPBE": -14.5}, "400 °C": {"r²SCAN": -8.1, "r²SCAN+rVV10": -8.1, "PBEsol": -8.2, "RPBE": -7.8}, "800 °C": {"r²SCAN": -4.9, "r²SCAN+rVV10": -4.9, "PBEsol": -4.9, "RPBE": -4.7}}, "in r²SCAN": {"form": "The guest lies 1.04 Å from the nearest site, which is one of Si. Site with no atom of its own within 0.7 Å: Si (1.0 Å from the guest).", "guest's nearest atoms' distances, Å": {"Si": [1.76], "Co": [2.02, 2.02]}, "guest's Bader charge, e": -0.86, "guest's Bader volume, Å³": 9.9, "quanta of the guest's vibrations, meV": [21, 46, 50], "relaxation volume, Å³": 3.4, "strain energy of the fixed cell, eV": 0.0, "atoms around the guest (x y z from it, Å)": "Si -1.76 0.00 0.00; Co -0.24 -1.42 -1.42; Co -0.24 1.42 1.42; Si 1.07 2.73 0.01; Si 1.07 -0.01 -2.73; Si 1.07 0.01 2.73; Si 1.07 -2.73 -0.01; Co 2.35 -1.30 1.30; Co 2.35 1.30 -1.30; Si -1.61 -0.03 -2.69; Si -1.61 2.69 0.03; Si -1.61 -2.69 -0.03; Si -1.61 0.03 2.69; Co -2.89 1.32 -1.32; Co -2.89 -1.32 1.32"}}}, "run_times": ["a perfect crystal, relaxed in r²SCAN in VASP, 4 runs (2 to 3 atoms): 62 to 189 s each on 32 vCPUs (AMD EPYC, Intel Xeon).", "a perfect crystal, relaxed in PBEsol in VASP, 3 runs (2 to 3 atoms): 34 to 140 s each on 32 vCPUs (AMD EPYC).", "a perfect crystal, relaxed in RPBE in VASP, 3 runs (2 to 3 atoms): 33 to 172 s each on 32 vCPUs (AMD EPYC, Intel Xeon).", "a perfect crystal, relaxed in r²SCAN+rVV10 in VASP, 3 runs (2 to 3 atoms): 77 to 237 s each on 32 vCPUs (AMD EPYC, Intel Xeon).", "a reference gas, relaxed in r²SCAN in VASP, with its vibrations, 3 runs (2 atoms): 197 to 355 s each on 16 vCPUs (AMD EPYC, Intel Xeon).", "a reference gas, relaxed in PBEsol in VASP, with its vibrations, 3 runs (2 atoms): 142 to 195 s each on 16 vCPUs (AMD EPYC, Intel Xeon).", "a reference gas, relaxed in RPBE in VASP, with its vibrations, 3 runs (2 atoms): 90 to 153 s each on 16 vCPUs (AMD EPYC).", "a reference gas, relaxed in r²SCAN+rVV10 in VASP, with its vibrations, 3 runs (2 atoms): 550 to 829 s each on 16 vCPUs (AMD EPYC).", "single points in r²SCAN and r²SCAN+rVV10 in VASP, with Bader charges by critic2, and r²SCAN's levels on the fine mesh, 9 runs (191 to 193 atoms): 5,334 to 14,965 s each on 32 vCPUs (AMD EPYC, Intel Xeon).", "a PBEsol single point in VASP, on the coarse mesh, 9 runs (191 to 193 atoms): 1,694 to 3,936 s each on 16 vCPUs (AMD EPYC, Intel Xeon).", "a RPBE single point in VASP, on the coarse mesh, 9 runs (191 to 193 atoms): 2,011 to 3,711 s each on 16 vCPUs (AMD EPYC, Intel Xeon).", "a search with a learned potential, with no result as it ran out of memory, 3 runs: 51 to 160 s each on 8 vCPUs (AMD EPYC).", "a search for forms and paths with the learned potential PET-MAD-S 1.6, which only proposes structures (193 atoms): 9,845 s on 32 vCPUs (AMD EPYC).", "a search for forms and paths with the learned potential PET-OMAD-S 1.0, which only proposes structures (193 atoms): 2,141 s on 8 vCPUs (AMD EPYC).", "the choice of the next runs, with any further paths from the learned potential PET-MAD-S 1.6, 6 runs: 2 to 609 s each on 4 vCPUs (AMD EPYC, Intel Xeon).", "a r²SCAN single point in VASP, to screen a proposed structure, 36 runs (191 to 193 atoms): 1,822 to 5,835 s each on 16 vCPUs (AMD EPYC, Intel Xeon).", "a r²SCAN relaxation in VASP, with the guest's force constants, 6 runs (192 to 193 atoms): 6,743 to 11,669 s each on 32 vCPUs (AMD EPYC).", "a r²SCAN search for a saddle in VASP, with the guest's force constants and a descent to its ends, 3 runs (193 atoms): 11,176 to 23,539 s each on 32 vCPUs (AMD EPYC, Intel Xeon).", "PBEsol single points in VASP, with and without spin, 4 runs (192 to 193 atoms): 4,086 to 7,193 s each on 16 vCPUs (AMD EPYC).", "a search with a learned potential, with no result as it ran out of memory, 2 runs: 82 to 89 s each on 4 vCPUs (AMD EPYC).", "a search for single sites' forms with the learned potential PET-MAD-S 1.6, which only proposes structures, 2 runs (191 atoms): 384 to 643 s each on 16 vCPUs (Intel Xeon).", "a search for single sites' forms with the learned potential PET-OMat-S 1.0, which only proposes structures, 2 runs (191 atoms): 267 to 574 s each on 4 vCPUs (AMD EPYC).", "a r²SCAN relaxation in VASP, 2 runs (191 atoms): 3,401 to 6,177 s each on 32 vCPUs (AMD EPYC).", "a search for the guest's forms at a vacancy with the learned potential PET-MAD-S 1.6, which only proposes structures, 2 runs (192 atoms): 480 to 572 s each on 32 vCPUs (AMD EPYC).", "a search for the guest's forms at a vacancy with the learned potential PET-OMAD-S 1.0, which only proposes structures, 2 runs (192 atoms): 269 to 292 s each on 8 vCPUs (AMD EPYC).", "a search for the guest's forms at a vacancy with the learned potential PET-MAD-S 1.6, which only proposes structures, 2 runs (192 atoms): 504 to 715 s each on 8 vCPUs (AMD EPYC)."]}